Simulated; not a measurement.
{"formula": "ScZr4Pt5Sn5", "space_group": "R3m", "property": "orbital make-up of the electronic states", "method": {"name": "r²SCAN, with Löwdin's projections of the states", "program": "our DFT code", "known_error": "In our tests on 61 crystals, our DFT code and VASP agreed within 0.05 eV on a centre and 1 point on a share nine times in ten, but another choice of orbitals often changes a share by 10 to 60% of itself, and typically moves a centre by 0.1 eV, or by 0.3 for an early metal's d and 0.7 for a metal's p."}, "notes": ["Our DFT code projects the states on free atoms' orbitals, made orthogonal by Löwdin's method, and our own script averages over energy, so counts and shares are approximate.", "A shell's centre is the mean energy of the middle 80% of its filled states, over all its element's atoms, and its marks are the means around their 10% and 90% points. Its count includes its share of the bonds, so a formally empty shell has one too.", "Energies are from the Fermi level, and states are counted down to −12 eV, or −17 for Sc 3d, Zr 4d, Sn 5s and Sn 5p. A shell may have gaps between its marks, so its centre is a mean and needn't be a level. Weight in a distant band can pull a mark far out, and the centre too.", "Densities of states are of both spins, and are converged to about 5%, except beside narrow peaks and in dips. Those at the Fermi level are averaged over about 0.1 eV, so beside a steep edge they take in its tail.", "The rest of the states lies in shells that aren't named, such as most elements' outer s, or in no orbital, as between the atoms. Most metals' empty p shells aren't projected on, so their neighbours' counts and shares take in part of that weight.", "The d shell of Sc is wide enough to take in part of the neighbours' states, so its weight in the filled states and at the Fermi level can be too high.", "These states are calculated without spin–orbit coupling, which would split Pt 5d and Sn 5p."], "values": {"filled_shells": {"Sc 3d": {"electrons_per_atom": 1.7, "centre_eV": -1.85, "lower_mark_eV": -5.3, "upper_mark_eV": -0.1}, "Zr 4d": {"electrons_per_atom": 2.9, "centre_eV": -2.17, "lower_mark_eV": -5.5, "upper_mark_eV": -0.3}, "Pt 5d": {"electrons_per_atom": 8.9, "centre_eV": -3.7, "lower_mark_eV": -4.8, "upper_mark_eV": -2.4}, "Sn 5s": {"electrons_per_atom": 1.4, "centre_eV": -7.49, "lower_mark_eV": -8.9, "upper_mark_eV": -2.6}, "Sn 5p": {"electrons_per_atom": 3.1, "centre_eV": -2.55, "lower_mark_eV": -5.1, "upper_mark_eV": -0.5}}, "states_at_the_fermi_level_per_eV_per_atom": 0.29, "mean_states_per_eV_per_atom_in_ranges_from_the_fermi_level": {"−1.5 to 0 eV": 0.77, "−0.3 to 0 eV": 0.53, "0 to 0.3 eV": 0.16, "0 to 1.5 eV": 0.069}, "shares_at_the_fermi_level_percent": {"Zr 4d": 41, "Sn 5p": 23, "Sc 3d": 21, "Pt 5d": 7, "Sn 5s": 1, "the rest": 7}, "states_at_the_fermi_level_per_eV_per_atom_of_its_element": {"Sc 3d": 0.91, "Zr 4d": 0.45, "Pt 5d": 0.063, "Sn 5s": 0.007, "Sn 5p": 0.2}}, "structure": {"cell": {"a": 4.509, "c": 55.308}, "sites": [["Sc", "3a", 0, 0, 0], ["Zr", "3a", 0, 0, 0.1993], ["Zr", "3a", 0, 0, 0.3992], ["Zr", "3a", 0, 0, 0.5991], ["Zr", "3a", 0, 0, 0.7993], ["Pt", "3a", 0, 0, 0.05], ["Pt", "3a", 0, 0, 0.2493], ["Pt", "3a", 0, 0, 0.4496], ["Pt", "3a", 0, 0, 0.6487], ["Pt", "3a", 0, 0, 0.8493], ["Sn", "3a", 0, 0, 0.0996], ["Sn", "3a", 0, 0, 0.2995], ["Sn", "3a", 0, 0, 0.4994], ["Sn", "3a", 0, 0, 0.699], ["Sn", "3a", 0, 0, 0.8993]], "relaxed_in": "r²SCAN", "starting_structure": "a guess, made by putting other elements into another crystal's structure, and relaxing or resizing it with learned potentials"}, "ground_state": {"method": "r²SCAN", "program": "our DFT code", "energy_above_hull_meV_per_atom": 5, "magnetic_order": "none"}, "notes_on_the_results": {"notes": ["Within 1.5 eV of the Fermi level the density of states, per eV and atom and averaged over about 0.1 eV, is highest (1.63) at −0.65 eV. It stays above half of that from −0.83 to −0.33 eV. Unaveraged, it is under 0.002, as in a gap or a very light band, from about +0.54 to +1.19 eV.", "The remaining notes are on the crystal's structure and ground state.", "The ground state's Fermi level lies about 0.5 eV below a gap of about 0.7 eV, with 1 hole between them for every 15 atoms."]}, "run_times": {"this_property": ["Our DFT code, r²SCAN single point with density of states (15 atoms, 9×9×9 k-mesh, 17×17×17 k-mesh for the density of states): 4.3 min on 16 vCPUs (AMD EPYC)."]}}